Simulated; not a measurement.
{"formula": "RbGdSiSe4", "space_group": "P2_1", "property": "orbital make-up of the electronic states", "method": {"name": "r²SCAN+rVV10, with Löwdin's projections of the states", "program": "our DFT code", "known_error": "In our tests on 61 crystals, our DFT code and VASP agreed within 0.05 eV on a centre and 1 point on a share nine times in ten, but another choice of orbitals often changes a share by 10 to 60% of itself, and typically moves a centre by 0.1 eV, or by 0.3 for an early metal's d and 0.7 for a metal's p."}, "notes": ["Our DFT code projects the states on free atoms' orbitals, made orthogonal by Löwdin's method, and our own script averages over energy, so counts and shares are approximate.", "A shell's centre is the mean energy of the middle 80% of its filled states, over all its element's atoms, and its marks are the means around their 10% and 90% points. Its count includes its share of the bonds, so a formally empty shell has one too.", "r²SCAN puts Gd's filled 4f states about 3 eV too high, and its empty ones too low.", "Energies are from the valence-band top, and states are counted down to −12 eV, or −17 for Rb 4p, Gd 5d, Si 3p and Se 4p. A shell may have gaps between its marks, so its centre is a mean and needn't be a level. Weight in a distant band can pull a mark far out, and the centre too.", "The shares of the highest filled and the lowest empty state are means over any states that are degenerate with them. Those within 0.3 eV can differ, since a flatter band nearby can outweigh that state.", "The rest of the states lies in shells that aren't named, such as most elements' outer s, or in no orbital, as between the atoms. Most metals' empty p shells aren't projected on, so their neighbours' counts and shares take in part of that weight.", "The d shell of Gd is wide enough to take in part of the neighbours' states, so its weight in the filled states can be too high.", "These states are calculated without spin–orbit coupling, which would split Gd 4f, Rb 4p and Se 4p.", "The remaining notes are on the crystal's structure and ground state.", "The gap in r²SCAN+rVV10 is typically 20 to 30% too narrow, by our tests.", "r²SCAN+rVV10 can choose the wrong magnetic order, or give one to a crystal that really has none."], "caution": "The crystal's structure or ground state is in some doubt; see the notes after the results.", "values": {"filled_shells": {"Rb 4p": {"electrons_per_atom": 6.0, "centre_eV": -10.36, "lower_mark_eV": -10.4, "upper_mark_eV": -10.3}, "Gd 5d": {"electrons_per_atom": 1.7, "centre_eV": null, "lower_mark_eV": null, "upper_mark_eV": -0.7}, "Gd 4f": {"electrons_per_atom": 7.1, "centre_eV": -4.59, "lower_mark_eV": -4.6, "upper_mark_eV": -4.5}, "Si 3p": {"electrons_per_atom": 2.3, "centre_eV": null, "lower_mark_eV": null, "upper_mark_eV": -2.6}, "Se 4p": {"electrons_per_atom": 4.7, "centre_eV": -1.83, "lower_mark_eV": -4.4, "upper_mark_eV": -0.4}}, "shares_within_0.3_eV_of_the_valence_band_top_percent": {"Se 4p": 93, "Gd 5d": 3, "Gd 4f": 1, "the rest": 3}, "shares_within_0.3_eV_of_the_conduction_band_bottom_percent": {"Gd 4f": 95, "Gd 5d": 2, "Se 4p": 1, "the rest": 2}, "shares_of_the_highest_filled_state_percent": {"Se 4p": 92, "Gd 5d": 4, "Gd 4f": 1, "the rest": 3}, "shares_of_the_lowest_empty_state_percent": {"Gd 4f": 95, "Gd 5d": 1, "Se 4p": 1, "Si 3p": 1, "the rest": 2}}, "structure": {"cell": {"a": 6.642, "b": 6.955, "c": 9.195, "beta": 108.84}, "sites": [["Rb", "2a", 0.2411, 0, 0.4375], ["Gd", "2a", 0.2684, 0.0179, 0.95], ["Si", "2a", 0.2886, 0.4818, 0.1752], ["Se", "2a", 0.0779, 0.4283, 0.9301], ["Se", "2a", 0.0942, 0.4852, 0.3346], ["Se", "2a", 0.464, 0.7433, 0.7791], ["Se", "2a", 0.4915, 0.7519, 0.205]], "relaxed_in": "r²SCAN+rVV10", "starting_structure": "a guess, made by putting other elements into another crystal's structure, and relaxing or resizing it with learned potentials"}, "ground_state": {"method": "r²SCAN+rVV10", "program": "our DFT code", "energy_above_hull_meV_per_atom": 0, "magnetic_order": "antiferromagnetic", "kind_of_order_is_decided_in_this_method": false}, "notes_on_the_results": {"notes": ["Part of Gd 5d lies far down, among the s bands, which pull its lower mark down to −11.5 eV, and can pull its centre too, which comes out at −2.90 eV, so neither is given as a value.", "Part of Si 3p lies far down, among the s bands, which pull its lower mark down to −12.3 eV, and can pull its centre too, which comes out at −5.79 eV, so neither is given as a value.", "The highest energy at which Rb 4p holds most of the states is −10.24 eV, and the next band begins 3.45 eV above that.", "The remaining notes are on the crystal's structure and ground state.", "The magnetic order is undecided, since the lowest states are too close to rank with confidence."]}, "run_times": {"this_property": ["Our DFT code, r²SCAN+rVV10 single point with density of states (14 atoms, 48 k-points, 504-point k-mesh for the density of states, spin-polarised): 9.0 min on 16 vCPUs (Intel Xeon)."]}}